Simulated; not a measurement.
{"material": "I4₁/amd LuVO₄(100) on P2₁/m V₂O₅(001)", "family": "junctions of semiconductors and insulators", "design": {"substrate": "V2O5", "film": "LuVO4", "fit": 1}, "method": "One abrupt interface between two stoichiometric slabs in vacuum, at 0 K, with the film strained to the substrate. Indices are on the axes of each space group's standard setting. Each crystal was relaxed beforehand in r²SCAN+rVV10 in VASP. The learned potential PET-MAD ranked its faces and endings, and with D3 chose the arrangement, and but for magnetic metals and some other magnets set the film's thinning and inner displacements and each slab's far face, which DFT holds as they are. r²SCAN+rVV10 in our DFT code (PAW, 480 eV, dipole correction) relaxed up to 6 Å on each side of the interface, and the same atoms of each slab alone, for up to three pairs of endings. The values are those of the pair with the highest work of separation less the cost of its two cuts, which is the potential's less what the bare slabs gain in DFT. Band edges are those of the unstrained bulk crystals in HSE06, plus any spin–orbit shift from r²SCAN in VASP, lined up by the atoms' potentials in each slab's middle, and followed to the interface along any field there.", "check_against_measurements": {"summary": "The valence offsets were compared with published measurements on 103 pairs, whatever face was measured, and the conduction offsets on 40, many of them derived from measured gaps. They were 0.91 and 0.93 eV off (root mean square). Half of the valence offsets were within 0.38 eV, but 19 missed by over 1 eV, and the worst by 3.9 eV. Sorted afterwards, those with a face that is said to be made neutral by a partly filled plane, or with a warning of a field, did no better than predicting no change, and those with a gap of over 6 eV were about 1.2 eV off. The work and the dipole are unchecked. About a fifth of the library was added after this comparison: most of its magnets, ordered alloys and semimetals, every crystal of over 24 atoms, and those with Pr, Nd or a noble gas.", "properties": {"valence offset": {"bar": "missed, with a mean error in a change of 0.92 eV, against a bar of 0.35 and 1.76 for predicting no change", "least_change_taken_as_resolved": "0.95 eV"}, "conduction offset": {"bar": "missed, with a mean error in a change of 0.70 eV, against a bar of 0.35 and 1.42 for predicting no change", "least_change_taken_as_resolved": "0.95 eV"}}}, "known_limit": "Where our DFT code holds a lanthanide's 4f shell in the core, it uses pslibrary's PAW files with an added f projector. That projector was set by agreement with VASP, so a repeat in VASP isn't wholly independent.", "warnings": ["The 4f electrons of Lu are held in the core, as for a trivalent atom, by pslibrary's PAW files with an added f projector that was set by agreement with VASP.", "Nothing tests how far the two crystals would react in time, or whether this interface could be grown. Other faces, endings or oxygen contents can give very different values."], "caution": "Some of these results are doubtful; see the notes after them.", "substrate": {"formula": "V2O5", "space_group": "P2_1/m", "lattice_lengths_A": [6.248, 3.549, 6.996], "face": "(001)", "cells_in_the_ending": 1, "outer_planes_before_relaxing": "O, VO at 1.5 Å, O₂ at 2.2 Å, V at 2.8 Å", "on_the_relaxed_bare_face": "each element's outermost atom lies at a depth of 0.0 Å for O and 1.5 Å for V", "hse06_gap_eV": 2.83, "r2scan_rvv10_gap_without_spin_orbit_coupling_eV": 1.75, "spin_orbit_coupling_included": false, "bare_ionisation_energy_eV": 9.77, "bare_electron_affinity_eV": 6.94}, "film": {"formula": "LuVO4", "space_group": "I4_1/amd", "lattice_lengths_A": [6.945, 6.945, 6.195], "face": "(100)", "cells_in_the_ending": 1, "outer_planes_before_relaxing": "O₂, Lu₂V₂O₄ at 1.3 Å, O₂ at 2.6 Å", "on_the_relaxed_bare_face": "each element's outermost atom lies at a depth of 0.0 Å for O, 1.2 Å for V and 1.3 Å for Lu", "note": "The lattice lengths are the unstrained crystal's, and the bare levels the strained film's.", "hse06_gap_eV": 4.42, "r2scan_rvv10_gap_without_spin_orbit_coupling_eV": 3.26, "spin_orbit_coupling_included": true, "bare_ionisation_energy_eV": 8.67, "bare_electron_affinity_eV": 4.25}, "fit": "1 cell of LuVO₄(100) on 2 of V₂O₅(001), with [001] along [100], in 44.4 Å² and 156 atoms; the film is strained by +2.2% and +0.9% in the plane and −0.5% along its normal", "values": {"valence_offset_eV": 1.57, "conduction_offset_eV": 3.16, "work_of_separation_J_per_m2": 0.5, "shortest_distance_across_A": 2.42, "interface_dipole_eV": 0.48, "alignment": "staggered (type II), with the lower conduction edge in V₂O₅ and the higher valence edge in LuVO₄"}, "standard_errors": {}, "definitions": {"valence_offset_eV": "The film's valence edge less the substrate's.", "conduction_offset_eV": "The film's conduction edge less the substrate's.", "work_of_separation_J_per_m2": "The energy to part the interface into two relaxed slabs, with the film still strained.", "shortest_distance_across_A": "The shortest distance between an atom of the substrate and one of the film.", "interface_dipole_eV": "How far joining raises the film's levels against the substrate's, from where a common vacuum level puts them."}, "search": ["the learned potential PET-MAD, with D3's dispersion, relaxed 32 placings, and has a work of separation of 0.70 J/m² for this one", "V₂O₅ ends, before relaxing and in one cell of its face, in O, VO at 1.5 Å, O₂ at 2.2 Å, V at 2.8 Å", "LuVO₄ ends, before relaxing and in one cell of its face, in O₂, Lu₂V₂O₄ at 1.3 Å, O₂ at 2.6 Å"], "other_endings": [], "bonding": "shortest distance across 2.42 Å (Lu–O, the film's atom first); contacts within 1.17 times their covalent radii and 0.7 Å of both atoms' shortest: Lu–O 4.5 per nm² at 2.42–2.45 Å", "structure": {"cell_A": [[0.0, 6.248, 0.0], [-7.098, 0.0, 0.0], [0.0, 0.0, 56.0]], "symbols": "O O V O O V O O V O O V O O O O V O O V O O V O O V O O O O V O O V O O V O O V O O O O V O O V O O V O O V O O O O V O O V O O V O O V O O O O V O O V O O V O O V O O O O Lu Lu V V O O O O O O O O Lu Lu V V O O O O O O O O Lu Lu V V O O O O O O O O Lu Lu V V O O O O O O O O Lu Lu V V O O O O O O O O Lu Lu V V O O O O O O", "substrate_atoms": 84, "positions_from_the_learned_potential_A": [[-0.88, 1.88, 7.06], [-0.89, 5.88, 8.44], [-0.89, 1.48, 8.56], [-2.66, 1.51, 9.18], [-0.89, 3.38, 9.31], [-0.89, 4.91, 9.86], [-2.66, 5.21, 10.32], [-0.89, 0.82, 10.8], [-2.67, 1.13, 11.25], [-2.66, 2.66, 11.78], [-0.89, 4.53, 11.95], [-2.66, 4.57, 12.55], [-2.66, 0.15, 12.68], [-0.89, 1.95, 14.05], [-2.66, 4.15, 14.06], [-0.89, 5.95, 15.43], [-0.89, 1.55, 15.58], [-2.66, 1.56, 16.18], [-0.89, 3.43, 16.33], [-0.89, 4.97, 16.86], [-2.66, 5.29, 17.33], [-0.89, 0.85, 17.78], [-2.66, 1.16, 18.25], [-2.66, 2.71, 18.78], [-0.89, 4.58, 18.93], [-2.66, 4.58, 19.53], [-2.66, 0.19, 19.68], [-0.89, 1.99, 21.05], [-2.66, 4.18, 21.06], [-0.89, 6.02, 22.45], [-0.89, 1.61, 22.56], [-2.66, 1.64, 23.18], [-0.89, 3.5, 23.32], [-0.89, 5.03, 23.86], [-2.66, 5.33, 24.34], [-0.89, 0.99, 24.81], [-2.66, 1.31, 25.22], [-2.66, 2.81, 25.8], [-0.89, 4.69, 25.94], [-2.66, 4.76, 26.53], [-2.66, 0.29, 26.66], [-2.66, 4.33, 28.07], [-4.43, 1.88, 7.06], [-4.44, 5.88, 8.44], [-4.43, 1.48, 8.56], [-6.21, 1.51, 9.18], [-4.44, 3.38, 9.31], [-4.44, 4.91, 9.86], [-6.21, 5.21, 10.32], [-4.44, 0.82, 10.8], [-6.21, 1.13, 11.25], [-6.21, 2.66, 11.78], [-4.44, 4.53, 11.95], [-6.21, 4.57, 12.55], [-6.21, 0.15, 12.68], [-4.44, 1.95, 14.05], [-6.21, 4.15, 14.06], [-4.44, 5.95, 15.43], [-4.44, 1.55, 15.58], [-6.21, 1.56, 16.18], [-4.44, 3.43, 16.33], [-4.44, 4.97, 16.86], [-6.21, 5.29, 17.33], [-4.44, 0.85, 17.78], [-6.21, 1.16, 18.25], [-6.21, 2.71, 18.78], [-4.44, 4.58, 18.93], [-6.21, 4.58, 19.53], [-6.21, 0.19, 19.68], [-4.44, 1.99, 21.05], [-6.21, 4.18, 21.06], [-4.43, 6.02, 22.45], [-4.43, 1.62, 22.56], [-6.21, 1.65, 23.18], [-4.43, 3.5, 23.32], [-4.44, 5.03, 23.86], [-6.21, 5.32, 24.32], [-4.43, 0.99, 24.81], [-6.21, 1.34, 25.2], [-6.21, 2.83, 25.83], [-4.43, 4.69, 25.94], [-6.21, 4.78, 26.53], [-6.21, 0.31, 26.62], [-6.21, 4.48, 28.1], [-2.65, 4.07, 48.94], [-6.2, 4.86, 48.94], [-6.2, 0.5, 47.62], [-2.65, 2.17, 47.62], [-2.65, 5.24, 47.77], [-6.19, 3.68, 47.77], [-3.96, 0.13, 47.81], [-4.88, 2.55, 47.81], [-1.34, 0.13, 47.81], [-0.41, 2.55, 47.81], [-6.19, 4.76, 46.4], [-2.65, 4.17, 46.4], [-6.2, 1.01, 45.51], [-2.64, 1.67, 45.51], [-2.65, 3.69, 44.24], [-6.19, 5.25, 44.24], [-6.2, 2.13, 44.21], [-2.64, 0.55, 44.21], [-0.42, 3.22, 44.22], [-1.33, 5.71, 44.22], [-4.87, 3.2, 44.21], [-3.97, 5.74, 44.21], [-2.59, 1.65, 42.9], [-6.25, 1.04, 42.9], [-2.71, 4.17, 42.07], [-6.13, 4.77, 42.07], [-6.19, 0.54, 40.76], [-2.65, 2.14, 40.76], [-2.63, 5.26, 40.76], [-6.21, 3.67, 40.76], [-3.94, 0.09, 40.76], [-4.9, 2.6, 40.76], [-1.3, 0.09, 40.76], [-0.45, 2.6, 40.76], [-6.14, 4.77, 39.45], [-2.7, 4.16, 39.45], [-6.26, 1.04, 38.62], [-2.58, 1.65, 38.62], [-2.64, 3.67, 37.31], [-6.2, 5.26, 37.31], [-6.18, 2.14, 37.3], [-2.66, 0.55, 37.31], [-0.39, 3.21, 37.3], [-1.35, 5.72, 37.3], [-4.85, 3.22, 37.31], [-4.0, 5.72, 37.31], [-2.59, 1.65, 36.0], [-6.25, 1.04, 35.99], [-2.71, 4.17, 35.17], [-6.13, 4.77, 35.16], [-6.2, 0.55, 33.8], [-2.65, 2.13, 33.79], [-2.66, 5.26, 33.85], [-6.18, 3.67, 33.85], [-3.97, 0.1, 33.84], [-4.88, 2.58, 33.84], [-1.33, 0.08, 33.87], [-0.42, 2.61, 33.87], [-6.2, 4.78, 32.56], [-2.65, 4.16, 32.55], [-6.2, 1.01, 31.71], [-2.64, 1.66, 31.68], [-2.65, 3.66, 30.35], [-6.2, 5.28, 30.37], [-6.2, 2.13, 30.37], [-2.65, 0.57, 30.33], [-0.43, 3.23, 30.36], [-1.33, 5.7, 30.31], [-4.87, 3.24, 30.36], [-3.97, 5.71, 30.32], [-2.65, 1.7, 29.13], [-6.2, 1.0, 29.16]], "relaxed_positions_A": [[-0.88, 1.88, 7.06], [-0.89, 5.88, 8.44], [-0.89, 1.48, 8.56], [-2.66, 1.51, 9.18], [-0.89, 3.38, 9.31], [-0.89, 4.91, 9.86], [-2.66, 5.21, 10.32], [-0.89, 0.82, 10.8], [-2.67, 1.13, 11.25], [-2.66, 2.66, 11.78], [-0.89, 4.53, 11.95], [-2.66, 4.57, 12.55], [-2.66, 0.15, 12.68], [-0.89, 1.95, 14.05], [-2.66, 4.15, 14.06], [-0.89, 5.95, 15.43], [-0.89, 1.55, 15.58], [-2.66, 1.56, 16.18], [-0.89, 3.43, 16.33], [-0.89, 4.97, 16.86], [-2.66, 5.29, 17.33], [-0.89, 0.85, 17.78], [-2.66, 1.16, 18.25], [-2.66, 2.71, 18.78], [-0.89, 4.58, 18.93], [-2.66, 4.58, 19.53], [-2.66, 0.19, 19.68], [-0.89, 1.99, 21.05], [-2.66, 4.18, 21.06], [-0.89, 6.02, 22.44], [-0.89, 1.62, 22.56], [-2.66, 1.64, 23.17], [-0.89, 3.51, 23.32], [-0.89, 5.04, 23.86], [-2.66, 5.35, 24.34], [-0.89, 0.96, 24.78], [-2.66, 1.27, 25.25], [-2.66, 2.79, 25.81], [-0.89, 4.67, 25.95], [-2.66, 4.7, 26.55], [-2.66, 0.27, 26.67], [-2.66, 4.29, 28.07], [-4.43, 1.88, 7.06], [-4.44, 5.88, 8.44], [-4.43, 1.48, 8.56], [-6.21, 1.51, 9.18], [-4.44, 3.38, 9.31], [-4.44, 4.91, 9.86], [-6.21, 5.21, 10.32], [-4.44, 0.82, 10.8], [-6.21, 1.13, 11.25], [-6.21, 2.66, 11.78], [-4.44, 4.53, 11.95], [-6.21, 4.57, 12.55], [-6.21, 0.15, 12.68], [-4.44, 1.95, 14.05], [-6.21, 4.15, 14.06], [-4.44, 5.95, 15.43], [-4.44, 1.55, 15.58], [-6.21, 1.56, 16.18], [-4.44, 3.43, 16.33], [-4.44, 4.97, 16.86], [-6.21, 5.29, 17.33], [-4.44, 0.85, 17.78], [-6.21, 1.16, 18.25], [-6.21, 2.71, 18.78], [-4.44, 4.58, 18.93], [-6.21, 4.58, 19.53], [-6.21, 0.19, 19.68], [-4.44, 1.99, 21.05], [-6.21, 4.18, 21.06], [-4.43, 6.02, 22.44], [-4.43, 1.62, 22.56], [-6.21, 1.65, 23.17], [-4.43, 3.51, 23.32], [-4.44, 5.04, 23.86], [-6.21, 5.34, 24.32], [-4.43, 0.96, 24.78], [-6.21, 1.3, 25.23], [-6.21, 2.82, 25.84], [-4.43, 4.67, 25.95], [-6.21, 4.72, 26.54], [-6.21, 0.29, 26.62], [-6.2, 4.45, 28.1], [-2.66, 4.05, 48.89], [-6.2, 4.84, 48.89], [-6.2, 0.49, 47.57], [-2.65, 2.16, 47.57], [-2.65, 5.23, 47.72], [-6.2, 3.67, 47.72], [-3.96, 0.11, 47.76], [-4.89, 2.53, 47.76], [-1.34, 0.12, 47.76], [-0.41, 2.54, 47.76], [-6.19, 4.74, 46.35], [-2.65, 4.16, 46.35], [-6.2, 0.99, 45.46], [-2.65, 1.66, 45.46], [-2.65, 3.67, 44.19], [-6.2, 5.23, 44.19], [-6.21, 2.12, 44.16], [-2.64, 0.54, 44.16], [-0.42, 3.2, 44.17], [-1.33, 5.69, 44.17], [-4.88, 3.18, 44.16], [-3.97, 5.72, 44.16], [-2.6, 1.63, 42.85], [-6.25, 1.02, 42.85], [-2.71, 4.15, 42.02], [-6.14, 4.75, 42.02], [-6.2, 0.53, 40.71], [-2.66, 2.12, 40.71], [-2.64, 5.24, 40.71], [-6.21, 3.66, 40.71], [-3.94, 0.07, 40.71], [-4.91, 2.58, 40.71], [-1.3, 0.08, 40.71], [-0.45, 2.58, 40.72], [-6.15, 4.76, 39.4], [-2.7, 4.15, 39.4], [-6.26, 1.03, 38.57], [-2.59, 1.63, 38.57], [-2.65, 3.65, 37.26], [-6.21, 5.25, 37.26], [-6.19, 2.12, 37.26], [-2.67, 0.53, 37.26], [-0.39, 3.2, 37.25], [-1.36, 5.71, 37.25], [-4.85, 3.2, 37.26], [-4.0, 5.7, 37.26], [-2.6, 1.63, 35.95], [-6.25, 1.02, 35.94], [-2.71, 4.15, 35.12], [-6.14, 4.75, 35.12], [-6.2, 0.52, 33.8], [-2.65, 2.13, 33.79], [-2.66, 5.25, 33.81], [-6.19, 3.64, 33.82], [-3.97, 0.1, 33.8], [-4.88, 2.55, 33.8], [-1.32, 0.07, 33.82], [-0.43, 2.58, 33.83], [-6.2, 4.77, 32.52], [-2.65, 4.12, 32.52], [-6.21, 1.0, 31.68], [-2.64, 1.63, 31.66], [-2.65, 3.62, 30.4], [-6.2, 5.28, 30.41], [-6.2, 2.11, 30.34], [-2.65, 0.55, 30.31], [-0.43, 3.22, 30.32], [-1.33, 5.67, 30.27], [-4.87, 3.22, 30.32], [-3.97, 5.67, 30.28], [-2.65, 1.7, 29.11], [-6.2, 0.96, 29.14]], "largest_force_eV_per_A": 0.037}, "notes_on_the_results": {"warnings": ["The slab of LuVO₄ carries a field, by which its levels are put 0.15 eV higher at the interface than in its middle. The values are less sure for that.", "In the slab of LuVO₄, the elements' potentials have shifted from the bulk's by amounts that differ by 0.30 eV, and their mean places its edges."]}, "run_times": ["structure search with the learned potential PET-MAD and D3 (156 atoms): 417 s on 16 vCPUs (AMD EPYC).", "r²SCAN+rVV10 potentials and edges of a bulk crystal in our DFT code (14 atoms): 6 s on 16 vCPUs (AMD EPYC).", "HSE06 band edges of a bulk crystal in our DFT code (14 atoms): 11 s on 16 vCPUs (AMD EPYC).", "r²SCAN+rVV10 potentials and edges of a bulk crystal in our DFT code (12 atoms): 6 s on 16 vCPUs (AMD EPYC).", "HSE06 band edges of a bulk crystal in our DFT code (12 atoms): 53 s on 16 vCPUs (AMD EPYC).", "r²SCAN+rVV10 relaxation of a slab in our DFT code, 2 runs (72 to 156 atoms): 259 to 5,021 s each on 16 vCPUs (AMD EPYC).", "r²SCAN+rVV10 single point of a slab in our DFT code, 2 runs (72 to 156 atoms): 134 to 3,336 s each on 16 vCPUs (AMD EPYC).", "r²SCAN+rVV10 relaxation of a slab in our DFT code (84 atoms): 32 s on 16 vCPUs (AMD EPYC).", "r²SCAN+rVV10 single point of a slab in our DFT code (84 atoms): 99 s on 16 vCPUs (Intel Xeon)."]}